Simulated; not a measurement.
{"material": "F-43m BeS(100) on Pnma BiF₃(010)", "family": "junctions of semiconductors and insulators", "design": {"substrate": "BiF3", "film": "BeS", "fit": 1}, "method": "One abrupt interface between two stoichiometric slabs in vacuum, at 0 K, with the film strained to the substrate. Indices are on the axes of each space group's standard setting. Each crystal was relaxed beforehand in r²SCAN+rVV10 in VASP. The learned potential PET-MAD ranked its faces and endings, and with D3 chose the arrangement, and but for magnetic metals and some other magnets set the film's thinning and inner displacements and each slab's far face, which DFT holds as they are. r²SCAN+rVV10 in our DFT code (PAW, 480 eV, dipole correction) relaxed up to 6 Å on each side of the interface, and the same atoms of each slab alone, for up to three pairs of endings. The values are those of the pair with the highest work of separation less the cost of its two cuts, which is the potential's less what the bare slabs gain in DFT. Band edges are those of the unstrained bulk crystals in HSE06, plus any spin–orbit shift, lined up by the atoms' potentials in each slab's middle, and followed to the interface along any field there. The spin–orbit shifts of BiF₃ are HSE06's own, on that build. They're how far the whole zone's edges move, against the mean potential, when the coupling is turned on.", "check_against_measurements": {"summary": "The valence offsets were compared with published measurements on 103 pairs, whatever face was measured, and the conduction offsets on 40, many of them derived from measured gaps. They were 0.91 and 0.93 eV off (root mean square). Half of the valence offsets were within 0.38 eV, but 19 missed by over 1 eV, and the worst by 3.9 eV. Sorted afterwards, those with a face that is said to be made neutral by a partly filled plane, or with a warning of a field, did no better than predicting no change, and those with a gap of over 6 eV were about 1.2 eV off. The work and the dipole are unchecked. About a fifth of the library was added after this comparison: most of its magnets, ordered alloys and semimetals, every crystal of over 24 atoms, and those with Pr, Nd or a noble gas.", "properties": {"valence offset": {"bar": "missed, with a mean error in a change of 0.92 eV, against a bar of 0.35 and 1.76 for predicting no change", "least_change_taken_as_resolved": "0.95 eV"}, "conduction offset": {"bar": "missed, with a mean error in a change of 0.70 eV, against a bar of 0.35 and 1.42 for predicting no change", "least_change_taken_as_resolved": "0.95 eV"}}}, "known_limit": "Our DFT code often warns that a k-mesh, which is shifted off Γ, lacks the crystal's symmetry. For 107 bulk crystals with that warning, the HSE06 gaps were within 0.1 eV of VASP's. Its effect on the slabs is untested.", "warnings": ["Nothing tests how far the two crystals would react in time, or whether this interface could be grown. Other faces, endings or oxygen contents can give very different values."], "caution": "Some of these results are doubtful; see the notes after them.", "substrate": {"formula": "BiF3", "space_group": "Pnma", "lattice_lengths_A": [6.781, 7.146, 4.369], "face": "(010)", "cells_in_the_ending": 1, "outer_planes_before_relaxing": "F₂, Bi₂F₂ at 1.3 Å, F₂ at 2.6 Å", "on_the_relaxed_bare_face": "each element's outermost atom lies at a depth of 0.0 Å for F and 1.3 Å for Bi", "hse06_gap_eV": 5.42, "r2scan_rvv10_gap_without_spin_orbit_coupling_eV": 5.67, "spin_orbit_coupling_included": true, "bare_ionisation_energy_eV": 9.49, "bare_electron_affinity_eV": 4.07}, "film": {"formula": "BeS", "space_group": "F-43m", "lattice_lengths_A": [4.865, 4.865, 4.865], "face": "(100)", "cells_in_the_ending": 2, "outer_planes_before_relaxing": "S, Be₂ at 1.2 Å, S₂ at 2.4 Å", "on_the_relaxed_bare_face": "each element's outermost atom lies at a depth of 0.0 Å for S and 1.4 Å for Be", "note": "The lattice lengths are the unstrained crystal's, and the bare levels the strained film's.", "hse06_gap_eV": 4.08, "r2scan_rvv10_gap_without_spin_orbit_coupling_eV": 3.53, "spin_orbit_coupling_included": false, "bare_ionisation_energy_eV": null, "bare_electron_affinity_eV": null}, "fit": "8 cells of BeS(100) on 3 of BiF₃(010), with [011] along [100], in 88.9 Å² and 272 atoms; the film is strained by −1.4% and −4.7% in the plane and +2.6% along its normal", "values": {"valence_offset_eV": 2.67, "conduction_offset_eV": 1.34, "work_of_separation_J_per_m2": null, "shortest_distance_across_A": 1.6, "interface_dipole_eV": null, "alignment": "staggered (type II), with the lower conduction edge in BiF₃ and the higher valence edge in BeS"}, "standard_errors": {}, "definitions": {"valence_offset_eV": "The film's valence edge less the substrate's.", "conduction_offset_eV": "The film's conduction edge less the substrate's.", "work_of_separation_J_per_m2": "The energy to part the interface into two relaxed slabs, with the film still strained.", "shortest_distance_across_A": "The shortest distance between an atom of the substrate and one of the film.", "interface_dipole_eV": "How far joining raises the film's levels against the substrate's, from where a common vacuum level puts them."}, "search": ["BiF₃ ends, before relaxing and in one cell of its face, in F₂, Bi₂F₂ at 1.3 Å, F₂ at 2.6 Å", "BeS(100) is made neutral by a partly filled outer plane, and ends, before relaxing and in 2 cells of its face, in S, Be₂ at 1.2 Å, S₂ at 2.4 Å"], "other_endings": null, "bonding": "shortest distance across 1.60 Å (Be–F, the film's atom first); contacts within 1.17 times their covalent radii and 0.7 Å of both atoms' shortest: Be–F 6.8 per nm² at 1.60–1.64 Å, S–Bi 4.5 per nm² at 2.59–2.76 Å", "structure": {"cell_A": [[0.0, 6.781, 0.0], [-13.108, 0.0, 0.0], [0.0, 0.0, 56.0]], "symbols": "F F Bi Bi F F F F F F Bi Bi F F F F F F Bi Bi F F F F F F Bi Bi F F F F F F Bi Bi F F F F F F Bi Bi F F F F F F Bi Bi F F F F F F Bi Bi F F F F F F Bi Bi F F F F F F Bi Bi F F F F F F Bi Bi F F F F F F Bi Bi F F F F F F Bi Bi F F F F F F Bi Bi F F F F F F Bi Bi F F F F F F Bi Bi F F F F F F Bi Bi F F F F F F Bi Bi F F F F S Be Be S S Be Be S S Be Be S S Be Be S S Be Be S S Be Be S S Be Be S S Be Be S S Be Be S S Be Be S S Be Be S S Be Be S S Be Be S S Be Be S S Be Be S S Be Be S S Be Be S S Be Be S S Be Be S S Be Be S S Be Be S S Be Be S S Be Be S S Be Be S S Be Be S S Be Be S S Be Be S S Be Be S S Be Be S S Be Be S S Be Be S S Be Be S", "substrate_atoms": 144, "positions_from_the_learned_potential_A": [[-6.06, 4.44, 7.16], [-4.87, 1.04, 7.15], [-4.78, 5.99, 8.44], [-6.16, 2.6, 8.44], [-8.43, 3.41, 8.49], [-6.86, 0.02, 8.5], [-4.82, 1.08, 9.78], [-6.1, 4.47, 9.78], [-8.33, 5.68, 10.75], [-6.97, 2.29, 10.75], [-8.44, 0.84, 12.05], [-6.86, 4.24, 12.05], [-4.67, 3.29, 12.06], [-6.25, 6.68, 12.06], [-6.98, 2.28, 13.37], [-8.31, 5.67, 13.37], [-6.13, 4.5, 14.34], [-4.8, 1.11, 14.34], [-4.66, 5.9, 15.64], [-6.26, 2.51, 15.64], [-8.44, 3.49, 15.64], [-6.85, 0.1, 15.64], [-4.8, 1.11, 16.94], [-6.13, 4.5, 16.94], [-8.31, 5.67, 17.91], [-6.98, 2.28, 17.91], [-8.44, 0.88, 19.21], [-6.85, 4.27, 19.21], [-4.67, 3.29, 19.21], [-6.25, 6.68, 19.21], [-6.98, 2.28, 20.51], [-8.31, 5.67, 20.51], [-6.13, 4.5, 21.49], [-4.8, 1.11, 21.49], [-4.66, 5.85, 22.75], [-6.25, 2.52, 22.75], [-8.48, 3.5, 22.77], [-6.86, 0.1, 22.8], [-4.73, 1.19, 24.03], [-6.18, 4.5, 24.02], [-8.32, 5.76, 25.23], [-6.93, 2.17, 25.01], [-8.41, 1.17, 26.26], [-6.78, 4.44, 26.53], [-4.57, 3.21, 26.4], [-6.38, 0.07, 26.49], [-6.98, 2.45, 27.52], [-7.97, 1.39, 29.5], [-1.69, 4.44, 7.16], [-0.5, 1.04, 7.15], [-0.41, 5.99, 8.44], [-1.79, 2.6, 8.44], [-4.06, 3.41, 8.49], [-2.49, 0.02, 8.5], [-0.46, 1.08, 9.78], [-1.73, 4.47, 9.78], [-3.96, 5.68, 10.75], [-2.6, 2.29, 10.75], [-4.08, 0.84, 12.05], [-2.49, 4.24, 12.05], [-0.3, 3.29, 12.06], [-1.88, 6.68, 12.06], [-2.61, 2.28, 13.37], [-3.94, 5.67, 13.37], [-1.76, 4.5, 14.34], [-0.43, 1.11, 14.34], [-0.3, 5.9, 15.64], [-1.89, 2.51, 15.64], [-4.07, 3.49, 15.64], [-2.48, 0.1, 15.64], [-0.43, 1.11, 16.94], [-1.76, 4.5, 16.94], [-3.94, 5.67, 17.91], [-2.61, 2.28, 17.91], [-4.07, 0.88, 19.21], [-2.48, 4.27, 19.21], [-0.3, 3.29, 19.21], [-1.88, 6.68, 19.21], [-2.61, 2.28, 20.51], [-3.94, 5.67, 20.51], [-1.76, 4.5, 21.49], [-0.43, 1.11, 21.49], [-0.34, 5.9, 22.77], [-1.88, 2.5, 22.87], [-4.07, 3.5, 22.78], [-2.44, 0.06, 22.81], [-0.33, 1.07, 24.06], [-1.76, 4.48, 24.05], [-3.95, 5.73, 24.99], [-2.46, 2.17, 25.25], [-4.16, 0.93, 26.24], [-2.54, 4.51, 26.58], [-0.1, 3.35, 26.66], [-2.04, 6.71, 26.65], [-1.41, 1.29, 29.46], [-4.32, 5.51, 27.47], [-10.43, 4.44, 7.16], [-9.24, 1.04, 7.15], [-9.15, 5.99, 8.44], [-10.52, 2.6, 8.44], [-12.8, 3.41, 8.49], [-11.23, 0.02, 8.5], [-9.19, 1.08, 9.78], [-10.47, 4.47, 9.78], [-12.69, 5.68, 10.75], [-11.33, 2.29, 10.75], [-12.81, 0.84, 12.05], [-11.23, 4.24, 12.05], [-9.03, 3.29, 12.06], [-10.62, 6.68, 12.06], [-11.35, 2.28, 13.37], [-12.68, 5.67, 13.37], [-10.5, 4.5, 14.34], [-9.17, 1.11, 14.34], [-9.03, 5.9, 15.64], [-10.63, 2.51, 15.64], [-12.81, 3.49, 15.64], [-11.22, 0.1, 15.64], [-9.17, 1.11, 16.94], [-10.5, 4.5, 16.94], [-12.68, 5.67, 17.91], [-11.35, 2.28, 17.91], [-12.81, 0.88, 19.21], [-11.22, 4.27, 19.21], [-9.04, 3.29, 19.21], [-10.62, 6.68, 19.21], [-11.35, 2.28, 20.51], [-12.68, 5.67, 20.51], [-10.5, 4.5, 21.49], [-9.17, 1.11, 21.49], [-9.0, 5.87, 22.79], [-10.66, 2.48, 22.74], [-12.81, 3.44, 22.79], [-11.15, 0.12, 22.78], [-9.12, 1.18, 24.11], [-10.56, 4.54, 24.12], [-12.77, 5.5, 25.12], [-11.29, 2.34, 25.25], [-12.67, 1.03, 26.56], [-11.26, 4.49, 26.29], [-8.91, 3.38, 26.13], [-10.71, 6.73, 26.02], [-11.19, 4.75, 29.45], [-12.52, 5.85, 27.65], [-4.67, 4.76, 48.85], [-3.42, 4.75, 47.39], [-2.65, 1.36, 47.39], [-3.03, 3.06, 46.27], [-6.31, 3.06, 46.27], [-1.39, 3.08, 44.99], [-4.67, 3.04, 44.99], [-4.67, 4.76, 43.79], [-4.67, 1.36, 43.77], [-3.03, 4.76, 42.52], [-3.03, 1.37, 42.52], [-3.03, 3.06, 41.29], [-6.31, 3.06, 41.29], [-1.39, 3.06, 40.02], [-4.67, 3.06, 40.02], [-4.67, 4.76, 38.79], [-4.67, 1.37, 38.79], [-3.03, 4.76, 37.53], [-3.03, 1.37, 37.53], [-3.03, 3.06, 36.3], [-6.31, 3.06, 36.3], [-1.39, 3.06, 35.03], [-4.67, 3.06, 35.03], [-4.68, 4.76, 33.82], [-4.7, 1.37, 33.85], [-3.02, 4.73, 32.61], [-6.32, 4.78, 32.56], [-2.98, 3.0, 31.47], [-6.33, 3.11, 31.3], [-4.62, 0.04, 30.31], [-4.6, 2.74, 30.35], [-4.52, 1.41, 28.92], [-11.23, 4.76, 48.85], [-9.98, 4.75, 47.39], [-9.2, 1.36, 47.39], [-9.59, 3.06, 46.27], [-12.86, 3.06, 46.27], [-7.95, 3.08, 44.99], [-11.22, 3.04, 44.99], [-11.22, 4.76, 43.79], [-11.22, 1.36, 43.77], [-9.59, 4.76, 42.52], [-9.59, 1.37, 42.52], [-9.59, 3.06, 41.29], [-12.86, 3.06, 41.29], [-7.95, 3.06, 40.02], [-11.22, 3.06, 40.02], [-11.22, 4.76, 38.79], [-11.22, 1.37, 38.79], [-9.59, 4.76, 37.53], [-9.59, 1.37, 37.53], [-9.59, 3.06, 36.3], [-12.86, 3.06, 36.3], [-7.95, 3.06, 35.03], [-11.22, 3.06, 35.03], [-11.23, 4.76, 33.78], [-11.22, 1.36, 33.8], [-9.58, 4.78, 32.51], [-12.87, 4.74, 32.5], [-9.58, 3.09, 31.28], [-12.85, 3.04, 31.29], [-11.23, 6.3, 29.94], [-11.22, 3.23, 30.0], [-11.09, 1.53, 28.66], [-7.95, 1.37, 48.85], [-6.7, 1.36, 47.39], [-5.93, 4.75, 47.39], [-6.31, 6.45, 46.27], [-9.59, 6.45, 46.27], [-4.67, 6.47, 44.99], [-7.95, 6.43, 44.99], [-7.95, 1.37, 43.79], [-7.95, 4.75, 43.77], [-6.31, 1.37, 42.52], [-6.31, 4.76, 42.52], [-6.31, 6.45, 41.29], [-9.59, 6.45, 41.29], [-4.67, 6.45, 40.02], [-7.95, 6.45, 40.02], [-7.95, 1.37, 38.79], [-7.95, 4.76, 38.79], [-6.31, 1.37, 37.53], [-6.31, 4.76, 37.53], [-6.31, 6.45, 36.3], [-9.59, 6.45, 36.3], [-4.67, 6.45, 35.03], [-7.95, 6.45, 35.03], [-7.97, 1.37, 33.8], [-7.95, 4.76, 33.81], [-6.33, 1.4, 32.56], [-9.61, 1.39, 32.5], [-6.32, 6.48, 31.33], [-9.61, 6.48, 31.28], [-7.96, 2.95, 29.96], [-7.96, 6.67, 30.03], [-8.04, 4.92, 28.78], [-1.39, 1.37, 48.85], [-0.14, 1.36, 47.39], [-12.48, 4.75, 47.39], [-12.86, 6.45, 46.27], [-3.03, 6.45, 46.27], [-11.22, 6.47, 44.99], [-1.39, 6.43, 44.99], [-1.39, 1.37, 43.79], [-1.39, 4.75, 43.77], [-12.86, 1.37, 42.52], [-12.86, 4.76, 42.52], [-12.86, 6.45, 41.29], [-3.03, 6.45, 41.29], [-11.22, 6.45, 40.02], [-1.39, 6.45, 40.02], [-1.39, 1.37, 38.79], [-1.39, 4.76, 38.79], [-12.86, 1.37, 37.53], [-12.86, 4.76, 37.53], [-12.86, 6.45, 36.3], [-3.03, 6.45, 36.3], [-11.22, 6.45, 35.03], [-1.39, 6.45, 35.03], [-1.35, 1.36, 33.83], [-1.37, 4.76, 33.83], [-12.83, 1.34, 32.5], [-3.03, 1.32, 32.66], [-12.86, 6.43, 31.25], [-3.01, 6.43, 31.42], [-1.43, 2.81, 30.07], [-1.45, 6.54, 30.04], [-1.72, 4.61, 29.03]], "relaxed_positions_A": [[-6.06, 4.44, 7.16], [-4.87, 1.04, 7.15], [-4.78, 5.99, 8.44], [-6.16, 2.6, 8.44], [-8.43, 3.41, 8.49], [-6.86, 0.02, 8.5], [-4.82, 1.08, 9.78], [-6.1, 4.47, 9.78], [-8.33, 5.68, 10.75], [-6.97, 2.29, 10.75], [-8.44, 0.84, 12.05], [-6.86, 4.24, 12.05], [-4.67, 3.29, 12.06], [-6.25, 6.68, 12.06], [-6.98, 2.28, 13.37], [-8.31, 5.67, 13.37], [-6.13, 4.5, 14.34], [-4.8, 1.11, 14.34], [-4.66, 5.9, 15.64], [-6.26, 2.51, 15.64], [-8.44, 3.49, 15.64], [-6.85, 0.1, 15.64], [-4.8, 1.11, 16.94], [-6.13, 4.5, 16.94], [-8.31, 5.67, 17.91], [-6.98, 2.28, 17.91], [-8.44, 0.88, 19.21], [-6.85, 4.27, 19.21], [-4.67, 3.29, 19.21], [-6.25, 6.68, 19.21], [-6.98, 2.28, 20.51], [-8.31, 5.67, 20.51], [-6.13, 4.5, 21.49], [-4.8, 1.11, 21.49], [-4.67, 5.88, 22.76], [-6.25, 2.53, 22.75], [-8.49, 3.51, 22.76], [-6.87, 0.09, 22.8], [-4.74, 1.2, 24.03], [-6.16, 4.5, 24.02], [-8.32, 5.77, 25.19], [-6.95, 2.17, 24.99], [-8.41, 1.17, 26.24], [-6.77, 4.43, 26.5], [-4.58, 3.21, 26.37], [-6.39, 0.06, 26.44], [-6.99, 2.44, 27.48], [-7.98, 1.38, 29.5], [-1.69, 4.44, 7.16], [-0.5, 1.04, 7.15], [-0.41, 5.99, 8.44], [-1.79, 2.6, 8.44], [-4.06, 3.41, 8.49], [-2.49, 0.02, 8.5], [-0.46, 1.08, 9.78], [-1.73, 4.47, 9.78], [-3.96, 5.68, 10.75], [-2.6, 2.29, 10.75], [-4.08, 0.84, 12.05], [-2.49, 4.24, 12.05], [-0.3, 3.29, 12.06], [-1.88, 6.68, 12.06], [-2.61, 2.28, 13.37], [-3.94, 5.67, 13.37], [-1.76, 4.5, 14.34], [-0.43, 1.11, 14.34], [-0.3, 5.9, 15.64], [-1.89, 2.51, 15.64], [-4.07, 3.49, 15.64], [-2.48, 0.1, 15.64], [-0.43, 1.11, 16.94], [-1.76, 4.5, 16.94], [-3.94, 5.67, 17.91], [-2.61, 2.28, 17.91], [-4.07, 0.88, 19.21], [-2.48, 4.27, 19.21], [-0.3, 3.29, 19.21], [-1.88, 6.68, 19.21], [-2.61, 2.28, 20.51], [-3.94, 5.67, 20.51], [-1.76, 4.5, 21.49], [-0.43, 1.11, 21.49], [-0.34, 5.93, 22.78], [-1.87, 2.53, 22.87], [-4.08, 3.51, 22.76], [-2.45, 0.06, 22.81], [-0.35, 1.09, 24.06], [-1.75, 4.47, 24.05], [-3.95, 5.73, 24.98], [-2.47, 2.17, 25.24], [-4.17, 0.93, 26.24], [-2.54, 4.51, 26.58], [-0.1, 3.35, 26.62], [-2.03, 6.69, 26.64], [-1.4, 1.29, 29.45], [-4.33, 5.51, 27.46], [-10.43, 4.44, 7.16], [-9.24, 1.04, 7.15], [-9.15, 5.99, 8.44], [-10.52, 2.6, 8.44], [-12.8, 3.41, 8.49], [-11.23, 0.02, 8.5], [-9.19, 1.08, 9.78], [-10.47, 4.47, 9.78], [-12.69, 5.68, 10.75], [-11.33, 2.29, 10.75], [-12.81, 0.84, 12.05], [-11.23, 4.24, 12.05], [-9.03, 3.29, 12.06], [-10.62, 6.68, 12.06], [-11.35, 2.28, 13.37], [-12.68, 5.67, 13.37], [-10.5, 4.5, 14.34], [-9.17, 1.11, 14.34], [-9.03, 5.9, 15.64], [-10.63, 2.51, 15.64], [-12.81, 3.49, 15.64], [-11.22, 0.1, 15.64], [-9.17, 1.11, 16.94], [-10.5, 4.5, 16.94], [-12.68, 5.67, 17.91], [-11.35, 2.28, 17.91], [-12.81, 0.88, 19.21], [-11.22, 4.27, 19.21], [-9.04, 3.29, 19.21], [-10.62, 6.68, 19.21], [-11.35, 2.28, 20.51], [-12.68, 5.67, 20.51], [-10.5, 4.5, 21.49], [-9.17, 1.11, 21.49], [-9.01, 5.89, 22.8], [-10.66, 2.5, 22.74], [-12.81, 3.44, 22.78], [-11.17, 0.12, 22.79], [-9.13, 1.19, 24.09], [-10.55, 4.54, 24.11], [-12.76, 5.5, 25.09], [-11.29, 2.35, 25.23], [-12.66, 1.03, 26.54], [-11.27, 4.49, 26.27], [-8.92, 3.37, 26.11], [-10.71, 6.73, 26.01], [-11.19, 4.74, 29.45], [-12.51, 5.85, 27.61], [-4.67, 4.75, 48.86], [-3.42, 4.75, 47.41], [-2.65, 1.36, 47.41], [-3.03, 3.05, 46.29], [-6.3, 3.06, 46.28], [-1.39, 3.08, 45.01], [-4.67, 3.04, 45.01], [-4.67, 4.75, 43.8], [-4.67, 1.36, 43.78], [-3.03, 4.75, 42.53], [-3.03, 1.36, 42.53], [-3.03, 3.06, 41.31], [-6.31, 3.06, 41.31], [-1.39, 3.06, 40.04], [-4.67, 3.06, 40.04], [-4.67, 4.75, 38.81], [-4.67, 1.36, 38.81], [-3.03, 4.75, 37.54], [-3.03, 1.36, 37.54], [-3.03, 3.06, 36.31], [-6.31, 3.06, 36.31], [-1.39, 3.06, 35.05], [-4.67, 3.06, 35.05], [-4.68, 4.75, 33.83], [-4.69, 1.36, 33.85], [-3.02, 4.73, 32.62], [-6.31, 4.78, 32.57], [-2.99, 3.01, 31.47], [-6.33, 3.1, 31.32], [-4.62, 0.02, 30.3], [-4.61, 2.76, 30.35], [-4.54, 1.42, 28.93], [-11.22, 4.75, 48.86], [-9.97, 4.75, 47.41], [-9.2, 1.36, 47.41], [-9.58, 3.05, 46.29], [-12.86, 3.06, 46.28], [-7.94, 3.08, 45.01], [-11.22, 3.04, 45.01], [-11.22, 4.75, 43.8], [-11.22, 1.36, 43.78], [-9.58, 4.75, 42.53], [-9.58, 1.36, 42.53], [-9.58, 3.06, 41.31], [-12.86, 3.06, 41.31], [-7.94, 3.06, 40.04], [-11.22, 3.06, 40.04], [-11.22, 4.75, 38.81], [-11.22, 1.36, 38.81], [-9.58, 4.75, 37.54], [-9.58, 1.36, 37.54], [-9.58, 3.06, 36.31], [-12.86, 3.06, 36.31], [-7.94, 3.06, 35.05], [-11.22, 3.06, 35.05], [-11.22, 4.75, 33.8], [-11.22, 1.36, 33.82], [-9.58, 4.77, 32.52], [-12.87, 4.74, 32.51], [-9.58, 3.08, 31.3], [-12.85, 3.04, 31.3], [-11.23, 6.28, 29.96], [-11.22, 3.23, 30.0], [-11.1, 1.51, 28.68], [-7.95, 1.36, 48.86], [-6.69, 1.36, 47.41], [-5.92, 4.75, 47.41], [-6.31, 6.44, 46.29], [-9.58, 6.45, 46.28], [-4.67, 6.47, 45.01], [-7.94, 6.43, 45.01], [-7.94, 1.36, 43.8], [-7.94, 4.75, 43.78], [-6.31, 1.36, 42.53], [-6.31, 4.75, 42.53], [-6.31, 6.45, 41.31], [-9.58, 6.45, 41.31], [-4.67, 6.45, 40.04], [-7.94, 6.45, 40.04], [-7.94, 1.36, 38.81], [-7.94, 4.75, 38.81], [-6.31, 1.36, 37.54], [-6.31, 4.75, 37.54], [-6.31, 6.45, 36.31], [-9.58, 6.45, 36.31], [-4.67, 6.45, 35.05], [-7.94, 6.45, 35.05], [-7.96, 1.37, 33.81], [-7.95, 4.76, 33.82], [-6.32, 1.39, 32.58], [-9.61, 1.38, 32.52], [-6.31, 6.48, 31.34], [-9.61, 6.47, 31.29], [-7.96, 2.93, 29.97], [-7.96, 6.66, 30.03], [-8.01, 4.91, 28.78], [-1.39, 1.36, 48.86], [-0.14, 1.36, 47.41], [-12.48, 4.75, 47.41], [-12.86, 6.44, 46.29], [-3.03, 6.45, 46.28], [-11.22, 6.47, 45.01], [-1.39, 6.43, 45.01], [-1.39, 1.36, 43.8], [-1.39, 4.75, 43.78], [-12.86, 1.36, 42.53], [-12.86, 4.75, 42.53], [-12.86, 6.45, 41.31], [-3.03, 6.45, 41.31], [-11.22, 6.45, 40.04], [-1.39, 6.45, 40.04], [-1.39, 1.36, 38.81], [-1.39, 4.75, 38.81], [-12.86, 1.36, 37.54], [-12.86, 4.75, 37.54], [-12.86, 6.45, 36.31], [-3.03, 6.45, 36.31], [-11.22, 6.45, 35.05], [-1.39, 6.45, 35.05], [-1.35, 1.35, 33.84], [-1.37, 4.75, 33.84], [-12.83, 1.34, 32.51], [-3.02, 1.33, 32.67], [-12.86, 6.43, 31.26], [-3.01, 6.43, 31.42], [-1.43, 2.81, 30.08], [-1.44, 6.55, 30.04], [-1.7, 4.61, 29.02]], "largest_force_eV_per_A": 0.193}, "notes_on_the_results": {"warnings": ["BeS's bare levels, and so the dipole, are those of its partly filled plane, and may be far from a real surface's. So may the line-up, where the crystals hardly bond.", "The joined cell has rearranged, moving an atom of F in BiF₃ by 3.1 Å, and another search could end elsewhere.", "The crystals have begun to react or mix, and the values include that. These atoms have lost at least half of their shortest bonds to their own crystal, and are bonded to the other: 3 F of BiF₃ (from Bi to Be).", "The comparison with measurements had no search of the whole zone, and took every spin–orbit shift from r²SCAN, so it doesn't test how the edges of BiF₃ are found here."], "why_null": "Values of bare_ionisation_energy_eV, bare_electron_affinity_eV, work_of_separation_J_per_m2, interface_dipole_eV and other_endings that aren't known to be sound are left out."}, "run_times": ["structure search with the learned potential PET-MAD and D3 (272 atoms): 1,119 s on 16 vCPUs (AMD EPYC).", "r²SCAN+rVV10 potentials and edges of a bulk crystal in our DFT code, 2 runs (2 to 16 atoms): 4 to 6 s each on 16 vCPUs (AMD EPYC).", "HSE06 band edges of a bulk crystal in our DFT code, 2 runs (2 to 16 atoms): 6 to 12 s each on 16 vCPUs (AMD EPYC, Intel Xeon).", "r²SCAN+rVV10 relaxation of a slab in our DFT code, 5 runs (128 to 272 atoms): 68 to 3,344 s each on 16 vCPUs (AMD EPYC, Intel Xeon).", "r²SCAN+rVV10 single point of a slab in our DFT code, 5 runs (128 to 272 atoms): 34 to 262 s each on 16 vCPUs (AMD EPYC, Intel Xeon).", "HSE06 band edges of BiF₃, at listed points and over the zone, in our DFT code (16 atoms): 13 s on 16 vCPUs (AMD EPYC).", "HSE06 band edges of BiF₃ over the zone, without and with spin–orbit coupling, each started from r²SCAN, in our DFT code (16 atoms): 72 s on 16 vCPUs (Intel Xeon).", "HSE06 band edges of BeS, at listed points and over the zone, in our DFT code (2 atoms): 8 s on 16 vCPUs (AMD EPYC)."]}